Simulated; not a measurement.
{"property": "cleavage with guests", "host": "GaN", "host_structure": "wurtzite", "plane": "(1 0 -1 0)", "guest": "In on Ga sites", "coverage": "1.51 per nm², which is 1 in 4 of the plane's own cells", "series": ["The cleavage of wurtzite GaN on (1 0 -1 0), with guests on Ga sites, 1 in 4 cells", "The cleavage of wurtzite GaN on (1 0 -1 0), with In on Ga sites"], "definition": "The guests lie in an ordered sheet at the cut. The work of separation is the energy to part the crystal at a cut, per unit area, and so is the sum of the two new faces' energies. The rigid one moves the two sides apart with no atom relaxed, and the traction is its slope with the opening. The relaxed work's change for each guest is the guest's energy on the new face less that in the crystal, which is the segregation energy in Rice and Wang's theory of embrittlement. A negative one weakens the crystal. The number of guests is fixed, as in a fast fracture, and every cell is neutral. The relaxed work takes them from their lowest form in the crystal to their lowest on a face, and the rigid one parts the crystal as it has relaxed around them. The rigid values are those of one cut. The cut one layer further along, or one that leaves the guests on the other half, can be weaker. Other defects of the same atoms in the crystal, such as an interstitial guest beside a vacancy, weren't searched, and may be lower. The z axis is the plane's normal, so a slab's upper face is (1 0 -1 0).", "method": "r²SCAN in VASP 6.6.1 (a patched build), on 64 sites that are 11.0 Å thick, in a cell of 8.22 × 8.22 Å at 78°, with about 12.5 Å of vacuum once they're apart. The learned potential PET-MAD ranked the plane's cuts, of which r²SCAN's lowest was taken, and searched the clean faces for a reconstruction in this cell. It then relaxed the guest from the faces' outermost Ga sites, and from each sort of Ga site in the crystal, in 87 relaxations. r²SCAN relaxed the lowest forms, and every value and structure here is DFT's. In the crystal the plane's lattice and the cell's lean were held, and its height relaxed on the coarser mesh, so the traction at no opening isn't quite zero. The guest was given no moment of its own in its relaxations. Proposed forms in which a layer peels off were left out, since in a metastable crystal they begin another phase. So were clean faces on which the search's heat or hard shakes had put an atom on another element's site, or sunk one metal below another, which takes diffusion. The slab's middle, with 16 of its atoms, was held as in the crystal. The rest was relaxed on 8 k-points, and the energy is on 15 k-points, with Gaussian smearing of 0.1 eV and, where its faces differ, a dipole correction. A relaxation had that only if the slab has a gap and its two vacuum levels differ by over 1 eV. The closed cell has the same points in the plane, and its cut was opened by lengthening its third vector, with fewer points along that as it opens. All values are from plane waves to 600 eV and the PAW datasets Ga_h, N_GW_new and In_d_GW. Stresses were corrected for the basis's Pulay stress. Moments, parallel on each face, were tried on the atoms that lose bonds, in the rigid cut and in any low slab with a gap under 0.6 eV. A magnetic state is given if it's over 4 meV lower, so where moments are just setting in, a traction can be too high by a few per cent of the peak. PBEsol and r²SCAN+rVV10 repeated the key energies, and the traction at r²SCAN's peak, as single points on its structures, strained to their own lattices, but for r²SCAN+rVV10, which is on r²SCAN's. HSE06 repeated the relaxed work on the unstrained structures and 4 k-points, with r²SCAN's change to the finer mesh added. The other functionals had the starting moments of r²SCAN's magnetic states, and tried no others. Bader's charges are from critic2. Neighbours are listed out to 2.38 Å, or to 1.22 times the nearest one's distance if that is more, and gaps are those on the k-mesh. There is no spin–orbit coupling, zero-point motion or temperature.", "known_errors": "Values of this sort haven't been checked against measurements. In a few tests, a finer k-mesh, a thicker slab or single points in a second code, our DFT code, moved a guest's change in the relaxed work by about 0.01 eV, or under 1% of its cell's work. A harder search of 9 random cases moved none by over 0.01 eV. Those forms are included, but a face, or a guest on a site, may have a lower one too. The changes in the rigid work and the traction depend far more on the guest's form, and on how it lies to the cut: with N in AlN, two equally low forms give the first as 0.0 and −1.0 eV. ", "change_in_the_relaxed_work_eV_per_guest": {"r2SCAN": -0.23, "PBEsol": -0.2, "r2SCAN+rVV10": -0.23, "HSE06": -0.18}, "agreement_on_that_change": "The methods agree on the sign. They span 0.05 eV, or 24% of their mean size.", "change_in_the_relaxed_work_percent": {"r2SCAN": -1.5, "PBEsol": -1.4, "r2SCAN+rVV10": -1.3, "HSE06": -1.2}, "change_in_the_rigid_work_eV_per_guest": {"r2SCAN": -0.51, "PBEsol": -0.47, "r2SCAN+rVV10": -0.51}, "change_in_the_peak_traction_percent": {"r2SCAN": -2.4, "PBEsol": -2.1, "r2SCAN+rVV10": -2.2}, "agreement_on_the_traction's_change": "The methods agree on the sign. They span 0.3 percentage points, or 13% of their mean size.", "relaxed_work_of_separation_J_per_m2": {"with_guests": {"r2SCAN": 3.66, "PBEsol": 3.5, "r2SCAN+rVV10": 4.07, "HSE06": 3.54}, "clean": {"r2SCAN": 3.71, "PBEsol": 3.55, "r2SCAN+rVV10": 4.13, "HSE06": 3.58}}, "peak_traction_GPa": {"with_guests": {"r2SCAN": 36.5, "PBEsol": 35.3, "r2SCAN+rVV10": 37.7}, "clean": {"r2SCAN": 37.4, "PBEsol": 36.0, "r2SCAN+rVV10": 38.6}}, "cut": {"bonds_broken_in_the_cell": "8 Ga–N of 1.95 Å", "outermost_atoms": "4 Ga + 4 N on both faces", "gap_between_its_atomic_planes_ang": 1.84}, "perfect_crystal_r2SCAN": {"space_group": "P6_3mc (186)", "conventional_cell_to_which_the_indices_refer": {"a_ang": 3.187, "c_ang": 5.192, "gamma": 120.0}, "gap_eV": 2.31, "atoms": [{"element": "Ga", "neighbours_ang": "4 N at 1.950", "bader_charge_e": 1.63}, {"element": "N", "neighbours_ang": "4 Ga at 1.950", "bader_charge_e": -1.63}]}, "guest_in_the_crystal_r2SCAN": {"distance_from_the_cut's_middle_ang": 0.93, "neighbours_ang": "4 N at 2.110", "bader_charge_e": 1.56, "expansion_along_the_normal_ang": 0.06, "gap_eV": 2.21, "starts_on_the_coarser_mesh": [{"start": "one of the search's", "ended": "as the one given"}, {"start": "a shake of the best", "energy_eV": 0.0}], "structure": {"cell_ang": [[6.375, -5.192, 0.0], [6.375, 5.192, 0.0], [0.0, 0.0, 11.106]], "atoms_ang": ["Ga 0.000 -0.036 0.944", "N 0.000 -1.988 0.930", "Ga 1.599 -2.597 1.856", "N 1.606 -4.546 1.865", "Ga 1.592 0.002 3.708", "N 1.590 -1.953 3.694", "Ga 3.176 -2.595 4.625", "N 3.189 -4.549 4.629", "Ga 3.185 0.001 6.470", "N 3.170 -1.952 6.454", "Ga 4.757 -2.592 7.375", "N 4.779 -4.553 7.410", "Ga 4.756 0.032 9.235", "N 4.656 -1.902 9.174", "N 6.375 -4.701 10.186", "Ga 3.185 0.002 0.930", "N 3.192 -1.957 0.922", "Ga 4.769 -2.594 1.891", "N 4.785 -4.555 1.859", "Ga 4.778 0.000 3.709", "N 4.771 -1.955 3.727", "Ga 6.375 -2.593 4.635", "N 6.375 -4.550 4.635", "Ga 6.375 0.000 6.476", "N 6.375 -1.958 6.481", "Ga 7.992 -2.592 7.375", "N 7.971 -4.553 7.410", "Ga 7.993 0.032 9.235", "N 8.093 -1.902 9.174", "Ga 9.586 -2.595 10.176", "N 9.548 -4.547 10.191", "Ga 6.375 0.027 0.955", "N 6.375 -1.907 1.076", "Ga 7.981 -2.594 1.891", "N 7.964 -4.555 1.859", "Ga 7.971 0.000 3.709", "N 7.978 -1.955 3.727", "Ga 9.574 -2.595 4.625", "N 9.560 -4.549 4.629", "Ga 9.564 0.001 6.470", "N 9.579 -1.952 6.454", "Ga 11.160 -2.594 7.387", "N 11.154 -4.543 7.389", "Ga 11.144 -0.038 9.247", "N 11.169 -1.987 9.239", "Ga 12.750 -2.605 10.179", "N 12.750 -4.579 10.184", "Ga 9.564 0.002 0.930", "N 9.558 -1.957 0.922", "Ga 11.150 -2.597 1.856", "N 11.144 -4.546 1.865", "Ga 11.157 0.002 3.708", "N 11.160 -1.953 3.694", "Ga 12.750 -2.594 4.621", "N 12.750 -4.552 4.629", "Ga 12.750 0.004 6.482", "N 12.750 -1.951 6.464", "Ga 14.339 -2.594 7.387", "N 14.345 -4.543 7.389", "Ga 14.355 -0.038 9.247", "N 14.330 -1.987 9.239", "Ga 15.913 -2.595 10.176", "N 15.951 -4.547 10.191", "In 6.375 -2.586 10.185"]}}, "guest_on_a_face_r2SCAN": {"face": "upper", "height_over_the_host's_outermost_atom_ang": -0.05, "neighbours_ang": "1 N at 2.029, 2 N at 2.105", "bader_charge_e": 1.46, "slab_gap_eV": 1.67, "ionisation_energy_of_the_highest_filled_level_which_may_be_a_surface_state_eV": {"upper_face": 5.54, "lower_face": 5.82}, "starts_on_the_coarser_mesh": [{"start": "one of the search's", "ended": "as the one given"}, {"start": "one of the search's", "energy_eV": 0.28, "face": "upper", "height_over_the_host's_outermost_atom_ang": -0.85, "neighbours_ang": "2 N at 2.066, 1 N at 2.109, 1 N at 2.227"}, {"start": "a shake of the best", "energy_eV": 0.0}], "structure": {"cell_ang": [[6.375, -5.192, 0.0], [6.375, 5.192, 0.0], [0.0, 0.0, 21.7]], "atoms_ang": ["Ga 0.000 -0.177 6.525", "N 0.000 -1.973 6.278", "Ga 1.594 -2.592 7.077", "N 1.594 -4.544 7.153", "Ga 1.594 -0.028 9.057", "N 1.594 -1.974 9.019", "Ga 3.188 -2.597 9.930", "N 3.188 -4.552 9.930", "Ga 3.188 -0.001 11.771", "N 3.188 -1.956 11.771", "Ga 4.785 -2.619 12.661", "N 4.786 -4.568 12.696", "Ga 4.760 0.021 14.596", "N 4.698 -1.909 14.522", "N 6.375 -4.751 15.550", "Ga 3.188 -0.177 6.525", "N 3.188 -1.973 6.279", "Ga 4.781 -2.592 7.078", "N 4.781 -4.544 7.152", "Ga 4.782 -0.029 9.058", "N 4.781 -1.974 9.019", "Ga 6.375 -2.597 9.930", "N 6.375 -4.552 9.930", "Ga 6.375 -0.001 11.771", "N 6.375 -1.956 11.771", "Ga 7.965 -2.619 12.661", "N 7.964 -4.568 12.696", "Ga 7.990 0.021 14.596", "N 8.052 -1.909 14.522", "Ga 9.595 -2.766 15.169", "N 9.555 -4.557 15.435", "Ga 6.375 -0.177 6.526", "N 6.375 -1.972 6.278", "Ga 7.968 -2.592 7.078", "N 7.968 -4.544 7.152", "Ga 7.968 -0.029 9.058", "N 7.968 -1.974 9.019", "Ga 9.562 -2.597 9.930", "N 9.562 -4.552 9.930", "Ga 9.562 -0.001 11.771", "N 9.562 -1.956 11.771", "Ga 11.157 -2.616 12.636", "N 11.155 -4.559 12.670", "Ga 11.158 -0.010 14.634", "N 11.176 -1.961 14.534", "Ga 12.750 -2.786 15.188", "N 12.750 -4.597 15.415", "Ga 9.562 -0.177 6.525", "N 9.562 -1.973 6.279", "Ga 11.156 -2.592 7.077", "N 11.156 -4.544 7.153", "Ga 11.156 -0.028 9.057", "N 11.156 -1.974 9.019", "Ga 12.750 -2.597 9.930", "N 12.750 -4.552 9.930", "Ga 12.750 -0.001 11.771", "N 12.750 -1.956 11.771", "Ga 14.343 -2.616 12.636", "N 14.344 -4.559 12.670", "Ga 14.341 -0.010 14.634", "N 14.323 -1.961 14.534", "Ga 15.905 -2.766 15.169", "N 15.944 -4.557 15.435", "In 6.375 -2.722 15.500"]}}, "clean_slab_r2SCAN": {"slab_gap_eV": 1.92, "ionisation_energy_of_the_highest_filled_level_which_may_be_a_surface_state_eV": 5.81, "largest_move_from_the_crystal's_sites_ang": 0.32}, "rigid_opening_with_guests_r2SCAN": {"columns": ["opening_ang", "energy_J_per_m2", "traction_GPa", "gap_eV"], "rows": ["0 | 0.0 | 0.19 | 2.21", "0.25 | 0.485 | 31.7 | 2.03", "0.45 | 1.179 | 36.5 | 1.84", "0.65 | 1.892 | 34.2 | 1.63", "0.9 | 2.669 | 27.5 | 1.37", "1.4 | 3.699 | 14.4 | 0.96", "2.2 | 4.364 | 4.35 | 0.67", "apart | 4.655 | – | 0.69"]}, "rigid_opening_clean_r2SCAN": {"columns": ["opening_ang", "energy_J_per_m2", "traction_GPa", "gap_eV"], "rows": ["0 | 0.0 | 0.19 | 2.31", "0.25 | 0.491 | 32.5 | 2.12", "0.45 | 1.204 | 37.4 | 1.92", "0.65 | 1.931 | 35.0 | 1.71", "0.9 | 2.73 | 28.5 | 1.45", "1.4 | 3.792 | 15.0 | 1.02", "2.2 | 4.479 | 4.8 | 0.72", "apart | 4.778 | – | 0.74"]}, "run_times": ["r²SCAN relaxation of the crystal, in VASP (4 atoms): 266 s on 16 vCPUs (AMD EPYC).", "a search of cuts and their faces on the learned potential PET-MAD (16 atoms): 116 s on 16 vCPUs (AMD EPYC).", "r²SCAN relaxation of a slab, in VASP (16 atoms): 957 s on 16 vCPUs (AMD EPYC).", "r²SCAN relaxation of a slab, from a shake, in VASP (16 atoms): 682 s on 16 vCPUs (AMD EPYC).", "a search of faces in a wider cell on the learned potential PET-MAD (64 atoms): 796 s on 16 vCPUs (AMD EPYC).", "r²SCAN relaxation of a slab, in VASP, 3 runs (64 atoms): 1,325 to 4,928 s each on 32 vCPUs (AMD EPYC).", "r²SCAN relaxation of a slab, from a shake, in VASP, 2 runs (64 atoms): 5,684 to 6,278 s each on 32 vCPUs (AMD EPYC).", "a search of a guest's sites on the learned potential PET-MAD (64 atoms): 399 s on 16 vCPUs (AMD EPYC).", "r²SCAN single point of the closed cell, in VASP, 5 runs (64 atoms): 371 to 1,603 s each on 32 vCPUs (AMD EPYC, Intel Xeon).", "r²SCAN single point of a slab, in VASP, 6 runs (64 atoms): 1,349 to 5,620 s each on 32 vCPUs (AMD EPYC, Intel Xeon).", "r²SCAN single point of a partly opened cut, in VASP, 12 runs (64 atoms): 931 to 3,541 s each on 32 vCPUs (AMD EPYC, Intel Xeon).", "PBEsol relaxation of the crystal, in VASP (4 atoms): 34 s on 16 vCPUs (AMD EPYC).", "PBEsol single point of the closed cell, in VASP, 2 runs (64 atoms): 649 to 658 s each on 32 vCPUs (AMD EPYC, Intel Xeon).", "PBEsol single point of a slab, in VASP, 4 runs (64 atoms): 1,044 to 2,352 s each on 32 vCPUs (AMD EPYC, Intel Xeon).", "PBEsol single point of a partly opened cut, in VASP, 2 runs (64 atoms): 614 to 1,014 s each on 32 vCPUs (AMD EPYC).", "r²SCAN+rVV10 single point of the closed cell, in VASP, 2 runs (64 atoms): 1,183 to 1,950 s each on 32 vCPUs (AMD EPYC).", "r²SCAN+rVV10 single point of a slab, in VASP, 4 runs (64 atoms): 1,398 to 4,138 s each on 32 vCPUs (AMD EPYC, Intel Xeon).", "r²SCAN+rVV10 single point of a partly opened cut, in VASP, 2 runs (64 atoms): 1,674 to 2,099 s each on 32 vCPUs (Intel Xeon).", "HSE06 single point of the closed cell, in VASP, 2 runs (64 atoms): 3,722 to 13,463 s each on 32 vCPUs (AMD EPYC).", "HSE06 single point of a slab, in VASP, 2 runs (64 atoms): 10,898 to 20,603 s each on 32 vCPUs (AMD EPYC).", "r²SCAN relaxation of the crystal with its guest, in VASP (64 atoms): 3,119 s on 32 vCPUs (AMD EPYC).", "r²SCAN relaxation of the crystal with its guest, from a shake, in VASP (64 atoms): 4,369 s on 32 vCPUs (Intel Xeon)."]}